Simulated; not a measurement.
{"series": "Thermal ALD from Ir(CH2CHCHCH2)Cp and H2", "what_changes": "the film or its face", "about": "These values are gathered from the members' own records, and the series may have further members that aren't given here. A pair of members is compared in the methods that have both. The methods disagree on it if two put it in opposite orders, each by more than any stated margin, and it's otherwise too close to tell if one is within that margin. Signs are counted likewise. A percentage is null where the mean size is within the margin. Agreement between methods doesn't show that they're right.", "quantities": [{"quantity": "the lowest temperature at which the film grows, limited or not, in K", "methods_and_checks": ["Our own mean-field simulations of thermal ALD on one face of the film, every 25 °C from 50 to 650 °C, with rate constants from plane-wave DFT: rev-vdW-DF2's structures and vibrations, and each functional's single points. Doses are 10 Pa of the precursor for 2 s and 100 Pa of each co-reactant for 10 s. optB88-vdW is close kin to rev-vdW-DF2, and RPBE has no dispersion, which can give a molecule a false barrier to landing. The model has only the film's own surface and buries free carbon only where a quantity says so, so it can miss the decomposition that ends a real window. It assumes that by-products never return, so that an uphill cycle can run, that a dose of Si or B limits itself, and that just one layer of a compound film can react in a cycle, and mixes freely. It also assumes that H and a co-reactant's own species don't crowd the precursor's, though in DFT's layers they do. Many windows rest on that, so a note gives rev-vdW-DF2's value with shared crowding where it differs. Each cycle has its own list of steps, whose choice can change a carbon-bearing precursor's growth hundreds of times, and decide whether there is any. A full layer can jam, since a step's products need their whole size in it, which can give a false lack of growth. Growth can be very sensitive to those sizes: making one residue 7% smaller cut one cycle's a hundredfold, and giving fragments that differ only in H their own sizes, in place of one, moved some onsets by over 200 K, in several functionals alike. Growth counts as the film's where it's near its composition, the precursor doesn't go on depositing with its residues, and no one foreign solid stays favoured, with over one atom a nm² of its foreign elements on the face, through all the doses (in unlimited growth, the precursor's) of the last cycle, or of most of the last ones where they swing. One usually is after some dose, so a real film may be impure. Growth doesn't count as self-limited where a longer dose of the precursor, or of a co-reactant with Al or Zn, was found to raise the deposit steeply, to several layers. All four functionals put every checked deposition from a halide, a carbonyl or RuO4 too far uphill, by about half of its enthalpy's mean size, so a lack of growth, or etching, may be false even where they agree. This model missed our pass mark against published processes (70% of each outcome right, and temperatures within 50 K, better than guessing their median and 75% in order). So did an earlier version, whose cases guided its changes. It ran at its own doses, on flat faces, and is fitted to no case, but wasn't built blind to any. Growth counted, self-limited or not, at any temperature that the paper tried, unless one foreign solid stayed favoured. The figures are rev-vdW-DF2's. Its new cases are too few for a pass. Of 6 processes that grew the metal, it grew it in 3, but all of those are just old cases with one more dose. In 6 that grew an oxide or a nitride, it grew no metal, but nothing else either. For 7 precursors, its temperatures of decomposition were a mean 219 K from the published ones (42% of the absolute temperature; +162 K with its sign), or 120 K (23%; +40 K) if their carbon can become graphite, against 85 K for guessing their median. Many of the published ones are only upper bounds, and one is disputed. On the old cases, which are no test of the changes, it grew the metal in 19 of the 24 that did (RPBE in 4, and rev-vdW-DF2 in 2 if every adsorbate crowds every other), and wrongly in 3 of the 11 that didn't. It was off by 78 K (16%; +58 K) in 18 lowest reported temperatures of growth, against 47 K for guessing, and by 267 K (50%; +255 K) in 8 of decomposition, or 126 K (24%; +37 K) with graphite, against 86 K. Temperatures outside 50 to 650 °C count as those ends, and without graphite 9 of the 15 precursors didn't decompose below 650 °C. Most of the processes that grew the metal burn the ligands of Ru, Rh or Ir, and none confirms the model's growth from a chloride, or of a silicide or an aluminide. The model also missed our pass mark on published processes for Co, Cu, Ni, Pt, W and four nitrides, with no silicide or aluminide among them. They were listed beforehand, but the model was then changed after runs on closely related cycles, and a few weren't calculated. In rev-vdW-DF2 it grew the metal in 13 of 15 that did (7 if every adsorbate crowds every other, and 4 in RPBE), though two of those were only a Cu precursor's own decomposition. The count stayed at 13 until more of nitrogen's steps were added, which made it 14, but that came after these results had been seen, so the gain is no test. It grew the metal in just 2 of 12 more that had been set aside as poorer tests. It grew a conducting nitride in 2 of 10 that did, and only from 450 °C. Of 28 that gave an oxide, another nitride or nothing, it wrongly grew the conductor in 11 (4 with that crowding), and nothing in 14. With O₂ or O₃ as the only co-reactant, all 12 processes of Co, Cu, Ni and W really gave oxides, but it gave the metal in 7. It was off by a mean 122 K (23% of the absolute temperature; +89 K with its sign) in 11 lowest reported temperatures of growth, most of all on the nitrides, against 79 K for guessing their median. In 11 temperatures of decomposition, many only bounds and none on Cu or Ni, it was off by 264 K (51%; +264 K), or 135 K (26%; +84 K) with graphite, against 66 K. Those figures count as 650 °C the 2 that didn't grow below that, and the 7 that didn't decompose (1 with graphite)."], "members": [{"member": "Ir(100)", "note": "None up to 923 K in RPBE. With shared crowding, 648 K. At 350 °C rev-vdW-DF2 favours solid C after Ir(CH2CHCHCH2)Cp, by 1.14 eV an atom. The model keeps such atoms on top, for another dose to remove, so a real film may be less pure, or that solid. The precursor's carbon has no sink in the model's main runs, so any that stays shuts the face, and limits the growth by assumption. A lack of deposition by the precursor alone, or a window's upper end, is therefore no sign that it's stable. In the other limit, if its carbon can also become graphite with no barrier, which may be too easy, the precursor alone first goes on depositing at 225 °C in rev-vdW-DF2. Only bare C atoms and chains become graphite, so any other fragments can jam the face, and delay that by over 100 K. At 250 to 275 °C in rev-vdW-DF2; 275 °C in r²SCAN+rVV10 the cycles don't settle, but swing, and their mean is given. Such swings need the model's uniform layer, and may not be real.", "rev-vdW-DF2": 548.0, "r²SCAN+rVV10": 523.0, "optB88-vdW": 523.0}, {"member": "Ir(111)", "note": "None up to 923 K in rev-vdW-DF2, optB88-vdW and RPBE. The cycles already deposit from 573 K in rev-vdW-DF2 (solid C) and 573 K in optB88-vdW (solid C), and only the favouring of that solid keeps this from counting. How much of it would form wasn't calculated. The precursor's carbon has no sink in the model's main runs, so any that stays shuts the face, and limits the growth by assumption. A lack of deposition by the precursor alone, or a window's upper end, is therefore no sign that it's stable. In the other limit, if its carbon can also become graphite with no barrier, which may be too easy, the precursor alone first goes on depositing at 475 °C in rev-vdW-DF2. Only bare C atoms and chains become graphite, so any other fragments can jam the face, and delay that by over 100 K.", "r²SCAN+rVV10": 523.0}, {"member": "Ir(211)", "note": "At 300 °C rev-vdW-DF2 favours solid C after Ir(CH2CHCHCH2)Cp, by 1.12 eV an atom. The model keeps such atoms on top, for another dose to remove, so a real film may be less pure, or that solid. In the model all sites are alike, and each fragment and top has the best place that was found, so on this face every site can act as the step's edge, and the terraces have no paths of their own. As the precursor lands, a ligand already lets go of much of its hold on the metal, so its binding includes that, and its first barriers aren't those of the whole molecule. Whether a search finds such a form is partly chance, and can make similar precursors' binding differ by over 2 eV. The precursor's carbon has no sink in the model's main runs, so any that stays shuts the face, and limits the growth by assumption. A lack of deposition by the precursor alone, or a window's upper end, is therefore no sign that it's stable. In the other limit, if its carbon can also become graphite with no barrier, which may be too easy, the precursor alone first goes on depositing at 375 °C in rev-vdW-DF2. Only bare C atoms and chains become graphite, so any other fragments can jam the face, and delay that by over 100 K. At 275 °C in rev-vdW-DF2; 275 °C in r²SCAN+rVV10 the cycles don't settle, but swing, and their mean is given. Such swings need the model's uniform layer, and may not be real.", "rev-vdW-DF2": 448.0, "r²SCAN+rVV10": 473.0, "optB88-vdW": 423.0, "RPBE": 398.0}], "agreement": {"margin": 25.0, "all methods but RPBE": {"on_each_member's_sign": {"agree": 2, "disagree": 0}, "on_each_pair's_order": {"agree": 1, "disagree": 0}}, "all methods": {"on_each_member's_sign": {"agree": 2, "disagree": 0}, "on_each_pair's_order": {"agree": 1, "disagree": 0}}, "rev-vdW-DF2 against r²SCAN+rVV10": {"on_each_member's_sign": {"agree": 2, "disagree": 0}, "on_each_pair's_order": {"agree": 1, "disagree": 0}, "mean_difference": 0.0, "mean_absolute_difference_as_percent_of_the_mean_size": 5.0, "mean_absolute_difference_in_changes_between_members_as_percent_of_their_mean_size": 100.0}, "optB88-vdW against r²SCAN+rVV10": {"on_each_member's_sign": {"agree": 2, "disagree": 0}, "on_each_pair's_order": {"agree": 1, "disagree": 0}, "mean_difference": -25.0, "mean_absolute_difference_as_percent_of_the_mean_size": 5.0, "mean_absolute_difference_in_changes_between_members_as_percent_of_their_mean_size": 100.0}}}, {"quantity": "the lowest temperature at which the precursor by itself goes on depositing its metal, or a carbide, nitride, oxide or phosphide of it, in K", "methods_and_checks": ["Our own mean-field simulations of thermal ALD on one face of the film, every 25 °C from 50 to 650 °C, with rate constants from plane-wave DFT: rev-vdW-DF2's structures and vibrations, and each functional's single points. Doses are 10 Pa of the precursor for 2 s and 100 Pa of each co-reactant for 10 s. optB88-vdW is close kin to rev-vdW-DF2, and RPBE has no dispersion, which can give a molecule a false barrier to landing. The model has only the film's own surface and buries free carbon only where a quantity says so, so it can miss the decomposition that ends a real window. It assumes that by-products never return, so that an uphill cycle can run, that a dose of Si or B limits itself, and that just one layer of a compound film can react in a cycle, and mixes freely. It also assumes that H and a co-reactant's own species don't crowd the precursor's, though in DFT's layers they do. Many windows rest on that, so a note gives rev-vdW-DF2's value with shared crowding where it differs. Each cycle has its own list of steps, whose choice can change a carbon-bearing precursor's growth hundreds of times, and decide whether there is any. A full layer can jam, since a step's products need their whole size in it, which can give a false lack of growth. Growth can be very sensitive to those sizes: making one residue 7% smaller cut one cycle's a hundredfold, and giving fragments that differ only in H their own sizes, in place of one, moved some onsets by over 200 K, in several functionals alike. Growth counts as the film's where it's near its composition, the precursor doesn't go on depositing with its residues, and no one foreign solid stays favoured, with over one atom a nm² of its foreign elements on the face, through all the doses (in unlimited growth, the precursor's) of the last cycle, or of most of the last ones where they swing. One usually is after some dose, so a real film may be impure. Growth doesn't count as self-limited where a longer dose of the precursor, or of a co-reactant with Al or Zn, was found to raise the deposit steeply, to several layers. All four functionals put every checked deposition from a halide, a carbonyl or RuO4 too far uphill, by about half of its enthalpy's mean size, so a lack of growth, or etching, may be false even where they agree. This model missed our pass mark against published processes (70% of each outcome right, and temperatures within 50 K, better than guessing their median and 75% in order). So did an earlier version, whose cases guided its changes. It ran at its own doses, on flat faces, and is fitted to no case, but wasn't built blind to any. Growth counted, self-limited or not, at any temperature that the paper tried, unless one foreign solid stayed favoured. The figures are rev-vdW-DF2's. Its new cases are too few for a pass. Of 6 processes that grew the metal, it grew it in 3, but all of those are just old cases with one more dose. In 6 that grew an oxide or a nitride, it grew no metal, but nothing else either. For 7 precursors, its temperatures of decomposition were a mean 219 K from the published ones (42% of the absolute temperature; +162 K with its sign), or 120 K (23%; +40 K) if their carbon can become graphite, against 85 K for guessing their median. Many of the published ones are only upper bounds, and one is disputed. On the old cases, which are no test of the changes, it grew the metal in 19 of the 24 that did (RPBE in 4, and rev-vdW-DF2 in 2 if every adsorbate crowds every other), and wrongly in 3 of the 11 that didn't. It was off by 78 K (16%; +58 K) in 18 lowest reported temperatures of growth, against 47 K for guessing, and by 267 K (50%; +255 K) in 8 of decomposition, or 126 K (24%; +37 K) with graphite, against 86 K. Temperatures outside 50 to 650 °C count as those ends, and without graphite 9 of the 15 precursors didn't decompose below 650 °C. Most of the processes that grew the metal burn the ligands of Ru, Rh or Ir, and none confirms the model's growth from a chloride, or of a silicide or an aluminide. The model also missed our pass mark on published processes for Co, Cu, Ni, Pt, W and four nitrides, with no silicide or aluminide among them. They were listed beforehand, but the model was then changed after runs on closely related cycles, and a few weren't calculated. In rev-vdW-DF2 it grew the metal in 13 of 15 that did (7 if every adsorbate crowds every other, and 4 in RPBE), though two of those were only a Cu precursor's own decomposition. The count stayed at 13 until more of nitrogen's steps were added, which made it 14, but that came after these results had been seen, so the gain is no test. It grew the metal in just 2 of 12 more that had been set aside as poorer tests. It grew a conducting nitride in 2 of 10 that did, and only from 450 °C. Of 28 that gave an oxide, another nitride or nothing, it wrongly grew the conductor in 11 (4 with that crowding), and nothing in 14. With O₂ or O₃ as the only co-reactant, all 12 processes of Co, Cu, Ni and W really gave oxides, but it gave the metal in 7. It was off by a mean 122 K (23% of the absolute temperature; +89 K with its sign) in 11 lowest reported temperatures of growth, most of all on the nitrides, against 79 K for guessing their median. In 11 temperatures of decomposition, many only bounds and none on Cu or Ni, it was off by 264 K (51%; +264 K), or 135 K (26%; +84 K) with graphite, against 66 K. Those figures count as 650 °C the 2 that didn't grow below that, and the 7 that didn't decompose (1 with graphite)."], "members": [{"member": "Ir(100)", "note": "No temperature can be given in rev-vdW-DF2, r²SCAN+rVV10 and RPBE. With shared crowding, 798 K. The precursor's carbon has no sink in the model's main runs, so any that stays shuts the face, and limits the growth by assumption. A lack of deposition by the precursor alone, or a window's upper end, is therefore no sign that it's stable. In the other limit, if its carbon can also become graphite with no barrier, which may be too easy, the precursor alone first goes on depositing at 225 °C in rev-vdW-DF2. Only bare C atoms and chains become graphite, so any other fragments can jam the face, and delay that by over 100 K.", "optB88-vdW": 698.0}, {"member": "Ir(111)", "note": "No temperature can be given in RPBE. With shared crowding, 773 K. The precursor's carbon has no sink in the model's main runs, so any that stays shuts the face, and limits the growth by assumption. A lack of deposition by the precursor alone, or a window's upper end, is therefore no sign that it's stable. In the other limit, if its carbon can also become graphite with no barrier, which may be too easy, the precursor alone first goes on depositing at 475 °C in rev-vdW-DF2. Only bare C atoms and chains become graphite, so any other fragments can jam the face, and delay that by over 100 K.", "rev-vdW-DF2": 848.0, "r²SCAN+rVV10": 873.0, "optB88-vdW": 848.0}, {"member": "Ir(211)", "note": "No temperature can be given in r²SCAN+rVV10 and RPBE. With shared crowding, none. In the model all sites are alike, and each fragment and top has the best place that was found, so on this face every site can act as the step's edge, and the terraces have no paths of their own. As the precursor lands, a ligand already lets go of much of its hold on the metal, so its binding includes that, and its first barriers aren't those of the whole molecule. Whether a search finds such a form is partly chance, and can make similar precursors' binding differ by over 2 eV. The precursor's carbon has no sink in the model's main runs, so any that stays shuts the face, and limits the growth by assumption. A lack of deposition by the precursor alone, or a window's upper end, is therefore no sign that it's stable. In the other limit, if its carbon can also become graphite with no barrier, which may be too easy, the precursor alone first goes on depositing at 375 °C in rev-vdW-DF2. Only bare C atoms and chains become graphite, so any other fragments can jam the face, and delay that by over 100 K.", "rev-vdW-DF2": 898.0, "optB88-vdW": 848.0}], "agreement": {"margin": 25.0, "all methods": {"on_each_member's_sign": {"agree": 2, "disagree": 0}, "on_each_pair's_order": {"agree": 0, "disagree": 0, "too_close_to_tell": 1}}, "rev-vdW-DF2 against optB88-vdW": {"on_each_member's_sign": {"agree": 2, "disagree": 0}, "on_each_pair's_order": {"agree": 0, "disagree": 0, "too_close_to_tell": 1}, "mean_difference": 25.0, "mean_absolute_difference_as_percent_of_the_mean_size": 2.9, "mean_absolute_difference_in_changes_between_members_as_percent_of_their_mean_size": null}}}, {"quantity": "the lowest temperature at which one dose of the precursor by itself leaves a C atom a nm² in broken ligands, in K", "methods_and_checks": ["Our own mean-field simulations of thermal ALD on one face of the film, every 25 °C from 50 to 650 °C, with rate constants from plane-wave DFT: rev-vdW-DF2's structures and vibrations, and each functional's single points. Doses are 10 Pa of the precursor for 2 s and 100 Pa of each co-reactant for 10 s. optB88-vdW is close kin to rev-vdW-DF2, and RPBE has no dispersion, which can give a molecule a false barrier to landing. The model has only the film's own surface and buries free carbon only where a quantity says so, so it can miss the decomposition that ends a real window. It assumes that by-products never return, so that an uphill cycle can run, that a dose of Si or B limits itself, and that just one layer of a compound film can react in a cycle, and mixes freely. It also assumes that H and a co-reactant's own species don't crowd the precursor's, though in DFT's layers they do. Many windows rest on that, so a note gives rev-vdW-DF2's value with shared crowding where it differs. Each cycle has its own list of steps, whose choice can change a carbon-bearing precursor's growth hundreds of times, and decide whether there is any. A full layer can jam, since a step's products need their whole size in it, which can give a false lack of growth. Growth can be very sensitive to those sizes: making one residue 7% smaller cut one cycle's a hundredfold, and giving fragments that differ only in H their own sizes, in place of one, moved some onsets by over 200 K, in several functionals alike. Growth counts as the film's where it's near its composition, the precursor doesn't go on depositing with its residues, and no one foreign solid stays favoured, with over one atom a nm² of its foreign elements on the face, through all the doses (in unlimited growth, the precursor's) of the last cycle, or of most of the last ones where they swing. One usually is after some dose, so a real film may be impure. Growth doesn't count as self-limited where a longer dose of the precursor, or of a co-reactant with Al or Zn, was found to raise the deposit steeply, to several layers. All four functionals put every checked deposition from a halide, a carbonyl or RuO4 too far uphill, by about half of its enthalpy's mean size, so a lack of growth, or etching, may be false even where they agree. This model missed our pass mark against published processes (70% of each outcome right, and temperatures within 50 K, better than guessing their median and 75% in order). So did an earlier version, whose cases guided its changes. It ran at its own doses, on flat faces, and is fitted to no case, but wasn't built blind to any. Growth counted, self-limited or not, at any temperature that the paper tried, unless one foreign solid stayed favoured. The figures are rev-vdW-DF2's. Its new cases are too few for a pass. Of 6 processes that grew the metal, it grew it in 3, but all of those are just old cases with one more dose. In 6 that grew an oxide or a nitride, it grew no metal, but nothing else either. For 7 precursors, its temperatures of decomposition were a mean 219 K from the published ones (42% of the absolute temperature; +162 K with its sign), or 120 K (23%; +40 K) if their carbon can become graphite, against 85 K for guessing their median. Many of the published ones are only upper bounds, and one is disputed. On the old cases, which are no test of the changes, it grew the metal in 19 of the 24 that did (RPBE in 4, and rev-vdW-DF2 in 2 if every adsorbate crowds every other), and wrongly in 3 of the 11 that didn't. It was off by 78 K (16%; +58 K) in 18 lowest reported temperatures of growth, against 47 K for guessing, and by 267 K (50%; +255 K) in 8 of decomposition, or 126 K (24%; +37 K) with graphite, against 86 K. Temperatures outside 50 to 650 °C count as those ends, and without graphite 9 of the 15 precursors didn't decompose below 650 °C. Most of the processes that grew the metal burn the ligands of Ru, Rh or Ir, and none confirms the model's growth from a chloride, or of a silicide or an aluminide. The model also missed our pass mark on published processes for Co, Cu, Ni, Pt, W and four nitrides, with no silicide or aluminide among them. They were listed beforehand, but the model was then changed after runs on closely related cycles, and a few weren't calculated. In rev-vdW-DF2 it grew the metal in 13 of 15 that did (7 if every adsorbate crowds every other, and 4 in RPBE), though two of those were only a Cu precursor's own decomposition. The count stayed at 13 until more of nitrogen's steps were added, which made it 14, but that came after these results had been seen, so the gain is no test. It grew the metal in just 2 of 12 more that had been set aside as poorer tests. It grew a conducting nitride in 2 of 10 that did, and only from 450 °C. Of 28 that gave an oxide, another nitride or nothing, it wrongly grew the conductor in 11 (4 with that crowding), and nothing in 14. With O₂ or O₃ as the only co-reactant, all 12 processes of Co, Cu, Ni and W really gave oxides, but it gave the metal in 7. It was off by a mean 122 K (23% of the absolute temperature; +89 K with its sign) in 11 lowest reported temperatures of growth, most of all on the nitrides, against 79 K for guessing their median. In 11 temperatures of decomposition, many only bounds and none on Cu or Ni, it was off by 264 K (51%; +264 K), or 135 K (26%; +84 K) with graphite, against 66 K. Those figures count as 650 °C the 2 that didn't grow below that, and the 7 that didn't decompose (1 with graphite)."], "members": [{"member": "Ir(100)", "note": "None up to 923 K in RPBE. Perhaps lower in rev-vdW-DF2, r²SCAN+rVV10 and optB88-vdW. The precursor's carbon has no sink in the model's main runs, so any that stays shuts the face, and limits the growth by assumption. A lack of deposition by the precursor alone, or a window's upper end, is therefore no sign that it's stable. In the other limit, if its carbon can also become graphite with no barrier, which may be too easy, the precursor alone first goes on depositing at 225 °C in rev-vdW-DF2. Only bare C atoms and chains become graphite, so any other fragments can jam the face, and delay that by over 100 K.", "rev-vdW-DF2": 323.0, "r²SCAN+rVV10": 323.0, "optB88-vdW": 323.0}, {"member": "Ir(111)", "note": "None up to 923 K in RPBE. Perhaps lower in rev-vdW-DF2, r²SCAN+rVV10 and optB88-vdW. The precursor's carbon has no sink in the model's main runs, so any that stays shuts the face, and limits the growth by assumption. A lack of deposition by the precursor alone, or a window's upper end, is therefore no sign that it's stable. In the other limit, if its carbon can also become graphite with no barrier, which may be too easy, the precursor alone first goes on depositing at 475 °C in rev-vdW-DF2. Only bare C atoms and chains become graphite, so any other fragments can jam the face, and delay that by over 100 K.", "rev-vdW-DF2": 323.0, "r²SCAN+rVV10": 323.0, "optB88-vdW": 323.0}, {"member": "Ir(211)", "note": "Perhaps lower in rev-vdW-DF2, r²SCAN+rVV10, optB88-vdW and RPBE. In the model all sites are alike, and each fragment and top has the best place that was found, so on this face every site can act as the step's edge, and the terraces have no paths of their own. As the precursor lands, a ligand already lets go of much of its hold on the metal, so its binding includes that, and its first barriers aren't those of the whole molecule. Whether a search finds such a form is partly chance, and can make similar precursors' binding differ by over 2 eV. The precursor's carbon has no sink in the model's main runs, so any that stays shuts the face, and limits the growth by assumption. A lack of deposition by the precursor alone, or a window's upper end, is therefore no sign that it's stable. In the other limit, if its carbon can also become graphite with no barrier, which may be too easy, the precursor alone first goes on depositing at 375 °C in rev-vdW-DF2. Only bare C atoms and chains become graphite, so any other fragments can jam the face, and delay that by over 100 K.", "rev-vdW-DF2": 323.0, "r²SCAN+rVV10": 323.0, "optB88-vdW": 323.0, "RPBE": 323.0}], "agreement": {"margin": 25.0, "all methods but RPBE": {"on_each_member's_sign": {"agree": 3, "disagree": 0}, "on_each_pair's_order": {"agree": 0, "disagree": 0, "too_close_to_tell": 3}}, "all methods": {"on_each_member's_sign": {"agree": 3, "disagree": 0}, "on_each_pair's_order": {"agree": 0, "disagree": 0, "too_close_to_tell": 3}}, "r²SCAN+rVV10 against rev-vdW-DF2": {"on_each_member's_sign": {"agree": 3, "disagree": 0}, "on_each_pair's_order": {"agree": 0, "disagree": 0, "too_close_to_tell": 3}, "mean_difference": 0.0, "mean_absolute_difference_as_percent_of_the_mean_size": 0.0, "mean_absolute_difference_in_changes_between_members_as_percent_of_their_mean_size": null}, "optB88-vdW against rev-vdW-DF2": {"on_each_member's_sign": {"agree": 3, "disagree": 0}, "on_each_pair's_order": {"agree": 0, "disagree": 0, "too_close_to_tell": 3}, "mean_difference": 0.0, "mean_absolute_difference_as_percent_of_the_mean_size": 0.0, "mean_absolute_difference_in_changes_between_members_as_percent_of_their_mean_size": null}}}, {"quantity": "the lowest temperature at which the precursor by itself goes on depositing if its carbon can also become graphite with no barrier, in K", "methods_and_checks": ["Our own mean-field simulations of thermal ALD on one face of the film, every 25 °C from 50 to 650 °C, with rate constants from plane-wave DFT: rev-vdW-DF2's structures and vibrations, and each functional's single points. Doses are 10 Pa of the precursor for 2 s and 100 Pa of each co-reactant for 10 s. optB88-vdW is close kin to rev-vdW-DF2, and RPBE has no dispersion, which can give a molecule a false barrier to landing. The model has only the film's own surface and buries free carbon only where a quantity says so, so it can miss the decomposition that ends a real window. It assumes that by-products never return, so that an uphill cycle can run, that a dose of Si or B limits itself, and that just one layer of a compound film can react in a cycle, and mixes freely. It also assumes that H and a co-reactant's own species don't crowd the precursor's, though in DFT's layers they do. Many windows rest on that, so a note gives rev-vdW-DF2's value with shared crowding where it differs. Each cycle has its own list of steps, whose choice can change a carbon-bearing precursor's growth hundreds of times, and decide whether there is any. A full layer can jam, since a step's products need their whole size in it, which can give a false lack of growth. Growth can be very sensitive to those sizes: making one residue 7% smaller cut one cycle's a hundredfold, and giving fragments that differ only in H their own sizes, in place of one, moved some onsets by over 200 K, in several functionals alike. Growth counts as the film's where it's near its composition, the precursor doesn't go on depositing with its residues, and no one foreign solid stays favoured, with over one atom a nm² of its foreign elements on the face, through all the doses (in unlimited growth, the precursor's) of the last cycle, or of most of the last ones where they swing. One usually is after some dose, so a real film may be impure. Growth doesn't count as self-limited where a longer dose of the precursor, or of a co-reactant with Al or Zn, was found to raise the deposit steeply, to several layers. All four functionals put every checked deposition from a halide, a carbonyl or RuO4 too far uphill, by about half of its enthalpy's mean size, so a lack of growth, or etching, may be false even where they agree. This model missed our pass mark against published processes (70% of each outcome right, and temperatures within 50 K, better than guessing their median and 75% in order). So did an earlier version, whose cases guided its changes. It ran at its own doses, on flat faces, and is fitted to no case, but wasn't built blind to any. Growth counted, self-limited or not, at any temperature that the paper tried, unless one foreign solid stayed favoured. The figures are rev-vdW-DF2's. Its new cases are too few for a pass. Of 6 processes that grew the metal, it grew it in 3, but all of those are just old cases with one more dose. In 6 that grew an oxide or a nitride, it grew no metal, but nothing else either. For 7 precursors, its temperatures of decomposition were a mean 219 K from the published ones (42% of the absolute temperature; +162 K with its sign), or 120 K (23%; +40 K) if their carbon can become graphite, against 85 K for guessing their median. Many of the published ones are only upper bounds, and one is disputed. On the old cases, which are no test of the changes, it grew the metal in 19 of the 24 that did (RPBE in 4, and rev-vdW-DF2 in 2 if every adsorbate crowds every other), and wrongly in 3 of the 11 that didn't. It was off by 78 K (16%; +58 K) in 18 lowest reported temperatures of growth, against 47 K for guessing, and by 267 K (50%; +255 K) in 8 of decomposition, or 126 K (24%; +37 K) with graphite, against 86 K. Temperatures outside 50 to 650 °C count as those ends, and without graphite 9 of the 15 precursors didn't decompose below 650 °C. Most of the processes that grew the metal burn the ligands of Ru, Rh or Ir, and none confirms the model's growth from a chloride, or of a silicide or an aluminide. The model also missed our pass mark on published processes for Co, Cu, Ni, Pt, W and four nitrides, with no silicide or aluminide among them. They were listed beforehand, but the model was then changed after runs on closely related cycles, and a few weren't calculated. In rev-vdW-DF2 it grew the metal in 13 of 15 that did (7 if every adsorbate crowds every other, and 4 in RPBE), though two of those were only a Cu precursor's own decomposition. The count stayed at 13 until more of nitrogen's steps were added, which made it 14, but that came after these results had been seen, so the gain is no test. It grew the metal in just 2 of 12 more that had been set aside as poorer tests. It grew a conducting nitride in 2 of 10 that did, and only from 450 °C. Of 28 that gave an oxide, another nitride or nothing, it wrongly grew the conductor in 11 (4 with that crowding), and nothing in 14. With O₂ or O₃ as the only co-reactant, all 12 processes of Co, Cu, Ni and W really gave oxides, but it gave the metal in 7. It was off by a mean 122 K (23% of the absolute temperature; +89 K with its sign) in 11 lowest reported temperatures of growth, most of all on the nitrides, against 79 K for guessing their median. In 11 temperatures of decomposition, many only bounds and none on Cu or Ni, it was off by 264 K (51%; +264 K), or 135 K (26%; +84 K) with graphite, against 66 K. Those figures count as 650 °C the 2 that didn't grow below that, and the 7 that didn't decompose (1 with graphite)."], "members": [{"member": "Ir(100)", "note": "No temperature can be given in RPBE. With shared crowding, 523 K. The precursor's carbon has no sink in the model's main runs, so any that stays shuts the face, and limits the growth by assumption. A lack of deposition by the precursor alone, or a window's upper end, is therefore no sign that it's stable. In the other limit, if its carbon can also become graphite with no barrier, which may be too easy, the precursor alone first goes on depositing at 225 °C in rev-vdW-DF2. Only bare C atoms and chains become graphite, so any other fragments can jam the face, and delay that by over 100 K.", "rev-vdW-DF2": 498.0, "optB88-vdW": 523.0}, {"member": "Ir(111)", "note": "No temperature can be given in RPBE. With shared crowding, 723 K. The precursor's carbon has no sink in the model's main runs, so any that stays shuts the face, and limits the growth by assumption. A lack of deposition by the precursor alone, or a window's upper end, is therefore no sign that it's stable. In the other limit, if its carbon can also become graphite with no barrier, which may be too easy, the precursor alone first goes on depositing at 475 °C in rev-vdW-DF2. Only bare C atoms and chains become graphite, so any other fragments can jam the face, and delay that by over 100 K.", "rev-vdW-DF2": 748.0, "r²SCAN+rVV10": 773.0, "optB88-vdW": 748.0}, {"member": "Ir(211)", "note": "In the model all sites are alike, and each fragment and top has the best place that was found, so on this face every site can act as the step's edge, and the terraces have no paths of their own. As the precursor lands, a ligand already lets go of much of its hold on the metal, so its binding includes that, and its first barriers aren't those of the whole molecule. Whether a search finds such a form is partly chance, and can make similar precursors' binding differ by over 2 eV. The precursor's carbon has no sink in the model's main runs, so any that stays shuts the face, and limits the growth by assumption. A lack of deposition by the precursor alone, or a window's upper end, is therefore no sign that it's stable. In the other limit, if its carbon can also become graphite with no barrier, which may be too easy, the precursor alone first goes on depositing at 375 °C in rev-vdW-DF2. Only bare C atoms and chains become graphite, so any other fragments can jam the face, and delay that by over 100 K.", "rev-vdW-DF2": 648.0, "r²SCAN+rVV10": 673.0, "optB88-vdW": 623.0, "RPBE": 548.0}]}, {"quantity": "the width of the film's window of self-limited growth up to 400 °C, in K (25 for each temperature in it)", "methods_and_checks": ["Our own mean-field simulations of thermal ALD on one face of the film, every 25 °C from 50 to 650 °C, with rate constants from plane-wave DFT: rev-vdW-DF2's structures and vibrations, and each functional's single points. Doses are 10 Pa of the precursor for 2 s and 100 Pa of each co-reactant for 10 s. optB88-vdW is close kin to rev-vdW-DF2, and RPBE has no dispersion, which can give a molecule a false barrier to landing. The model has only the film's own surface and buries free carbon only where a quantity says so, so it can miss the decomposition that ends a real window. It assumes that by-products never return, so that an uphill cycle can run, that a dose of Si or B limits itself, and that just one layer of a compound film can react in a cycle, and mixes freely. It also assumes that H and a co-reactant's own species don't crowd the precursor's, though in DFT's layers they do. Many windows rest on that, so a note gives rev-vdW-DF2's value with shared crowding where it differs. Each cycle has its own list of steps, whose choice can change a carbon-bearing precursor's growth hundreds of times, and decide whether there is any. A full layer can jam, since a step's products need their whole size in it, which can give a false lack of growth. Growth can be very sensitive to those sizes: making one residue 7% smaller cut one cycle's a hundredfold, and giving fragments that differ only in H their own sizes, in place of one, moved some onsets by over 200 K, in several functionals alike. Growth counts as the film's where it's near its composition, the precursor doesn't go on depositing with its residues, and no one foreign solid stays favoured, with over one atom a nm² of its foreign elements on the face, through all the doses (in unlimited growth, the precursor's) of the last cycle, or of most of the last ones where they swing. One usually is after some dose, so a real film may be impure. Growth doesn't count as self-limited where a longer dose of the precursor, or of a co-reactant with Al or Zn, was found to raise the deposit steeply, to several layers. All four functionals put every checked deposition from a halide, a carbonyl or RuO4 too far uphill, by about half of its enthalpy's mean size, so a lack of growth, or etching, may be false even where they agree. This model missed our pass mark against published processes (70% of each outcome right, and temperatures within 50 K, better than guessing their median and 75% in order). So did an earlier version, whose cases guided its changes. It ran at its own doses, on flat faces, and is fitted to no case, but wasn't built blind to any. Growth counted, self-limited or not, at any temperature that the paper tried, unless one foreign solid stayed favoured. The figures are rev-vdW-DF2's. Its new cases are too few for a pass. Of 6 processes that grew the metal, it grew it in 3, but all of those are just old cases with one more dose. In 6 that grew an oxide or a nitride, it grew no metal, but nothing else either. For 7 precursors, its temperatures of decomposition were a mean 219 K from the published ones (42% of the absolute temperature; +162 K with its sign), or 120 K (23%; +40 K) if their carbon can become graphite, against 85 K for guessing their median. Many of the published ones are only upper bounds, and one is disputed. On the old cases, which are no test of the changes, it grew the metal in 19 of the 24 that did (RPBE in 4, and rev-vdW-DF2 in 2 if every adsorbate crowds every other), and wrongly in 3 of the 11 that didn't. It was off by 78 K (16%; +58 K) in 18 lowest reported temperatures of growth, against 47 K for guessing, and by 267 K (50%; +255 K) in 8 of decomposition, or 126 K (24%; +37 K) with graphite, against 86 K. Temperatures outside 50 to 650 °C count as those ends, and without graphite 9 of the 15 precursors didn't decompose below 650 °C. Most of the processes that grew the metal burn the ligands of Ru, Rh or Ir, and none confirms the model's growth from a chloride, or of a silicide or an aluminide. The model also missed our pass mark on published processes for Co, Cu, Ni, Pt, W and four nitrides, with no silicide or aluminide among them. They were listed beforehand, but the model was then changed after runs on closely related cycles, and a few weren't calculated. In rev-vdW-DF2 it grew the metal in 13 of 15 that did (7 if every adsorbate crowds every other, and 4 in RPBE), though two of those were only a Cu precursor's own decomposition. The count stayed at 13 until more of nitrogen's steps were added, which made it 14, but that came after these results had been seen, so the gain is no test. It grew the metal in just 2 of 12 more that had been set aside as poorer tests. It grew a conducting nitride in 2 of 10 that did, and only from 450 °C. Of 28 that gave an oxide, another nitride or nothing, it wrongly grew the conductor in 11 (4 with that crowding), and nothing in 14. With O₂ or O₃ as the only co-reactant, all 12 processes of Co, Cu, Ni and W really gave oxides, but it gave the metal in 7. It was off by a mean 122 K (23% of the absolute temperature; +89 K with its sign) in 11 lowest reported temperatures of growth, most of all on the nitrides, against 79 K for guessing their median. In 11 temperatures of decomposition, many only bounds and none on Cu or Ni, it was off by 264 K (51%; +264 K), or 135 K (26%; +84 K) with graphite, against 66 K. Those figures count as 650 °C the 2 that didn't grow below that, and the 7 that didn't decompose (1 with graphite)."], "members": [{"member": "Ir(100)", "note": "With shared crowding, 50 K. The precursor's own deposition leaves 0 K of rev-vdW-DF2's window if its carbon can also become graphite with no barrier. At 350 °C rev-vdW-DF2 favours solid C after Ir(CH2CHCHCH2)Cp, by 1.14 eV an atom. The model keeps such atoms on top, for another dose to remove, so a real film may be less pure, or that solid. The precursor's carbon has no sink in the model's main runs, so any that stays shuts the face, and limits the growth by assumption. A lack of deposition by the precursor alone, or a window's upper end, is therefore no sign that it's stable. In the other limit, if its carbon can also become graphite with no barrier, which may be too easy, the precursor alone first goes on depositing at 225 °C in rev-vdW-DF2. Only bare C atoms and chains become graphite, so any other fragments can jam the face, and delay that by over 100 K. At 250 to 275 °C in rev-vdW-DF2; 275 °C in r²SCAN+rVV10 the cycles don't settle, but swing, and their mean is given. Such swings need the model's uniform layer, and may not be real.", "rev-vdW-DF2": 150.0, "r²SCAN+rVV10": 175.0, "optB88-vdW": 175.0, "RPBE": 0.0}, {"member": "Ir(111)", "note": "The precursor's carbon has no sink in the model's main runs, so any that stays shuts the face, and limits the growth by assumption. A lack of deposition by the precursor alone, or a window's upper end, is therefore no sign that it's stable. In the other limit, if its carbon can also become graphite with no barrier, which may be too easy, the precursor alone first goes on depositing at 475 °C in rev-vdW-DF2. Only bare C atoms and chains become graphite, so any other fragments can jam the face, and delay that by over 100 K.", "rev-vdW-DF2": 0.0, "r²SCAN+rVV10": 175.0, "optB88-vdW": 0.0, "RPBE": 0.0}, {"member": "Ir(211)", "note": "With shared crowding, 125 K. The precursor's own deposition leaves 175 K of rev-vdW-DF2's window if its carbon can also become graphite with no barrier. At 300 °C rev-vdW-DF2 favours solid C after Ir(CH2CHCHCH2)Cp, by 1.12 eV an atom. The model keeps such atoms on top, for another dose to remove, so a real film may be less pure, or that solid. In the model all sites are alike, and each fragment and top has the best place that was found, so on this face every site can act as the step's edge, and the terraces have no paths of their own. As the precursor lands, a ligand already lets go of much of its hold on the metal, so its binding includes that, and its first barriers aren't those of the whole molecule. Whether a search finds such a form is partly chance, and can make similar precursors' binding differ by over 2 eV. The precursor's carbon has no sink in the model's main runs, so any that stays shuts the face, and limits the growth by assumption. A lack of deposition by the precursor alone, or a window's upper end, is therefore no sign that it's stable. In the other limit, if its carbon can also become graphite with no barrier, which may be too easy, the precursor alone first goes on depositing at 375 °C in rev-vdW-DF2. Only bare C atoms and chains become graphite, so any other fragments can jam the face, and delay that by over 100 K. At 275 °C in rev-vdW-DF2; 275 °C in r²SCAN+rVV10 the cycles don't settle, but swing, and their mean is given. Such swings need the model's uniform layer, and may not be real.", "rev-vdW-DF2": 225.0, "r²SCAN+rVV10": 225.0, "optB88-vdW": 250.0, "RPBE": 300.0}], "agreement": {"margin": 25.0, "all methods but RPBE": {"on_each_member's_sign": {"agree": 2, "disagree": 0, "too_close_to_tell": 1}, "on_each_pair's_order": {"agree": 2, "disagree": 0, "too_close_to_tell": 1}}, "all methods": {"on_each_member's_sign": {"agree": 1, "disagree": 0, "too_close_to_tell": 2}, "on_each_pair's_order": {"agree": 2, "disagree": 0, "too_close_to_tell": 1}}, "r²SCAN+rVV10 against rev-vdW-DF2": {"on_each_member's_sign": {"agree": 2, "disagree": 0, "too_close_to_tell": 1}, "on_each_pair's_order": {"agree": 2, "disagree": 0, "too_close_to_tell": 1}, "mean_difference": 66.7, "mean_absolute_difference_as_percent_of_the_mean_size": 53.3, "mean_absolute_difference_in_changes_between_members_as_percent_of_their_mean_size": 77.8}, "optB88-vdW against rev-vdW-DF2": {"on_each_member's_sign": {"agree": 2, "disagree": 0, "too_close_to_tell": 1}, "on_each_pair's_order": {"agree": 3, "disagree": 0}, "mean_difference": 16.7, "mean_absolute_difference_as_percent_of_the_mean_size": 13.3, "mean_absolute_difference_in_changes_between_members_as_percent_of_their_mean_size": 11.1}, "RPBE against rev-vdW-DF2": {"on_each_member's_sign": {"agree": 1, "disagree": 0, "too_close_to_tell": 2}, "on_each_pair's_order": {"agree": 2, "disagree": 0, "too_close_to_tell": 1}, "mean_difference": -25.0, "mean_absolute_difference_as_percent_of_the_mean_size": 60.0, "mean_absolute_difference_in_changes_between_members_as_percent_of_their_mean_size": 100.0}}}]}